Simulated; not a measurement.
{"material": "P-3m1 SrMg₂As₂(0001) on P-3m1 GeSb₄Te₇(0001)", "family": "junctions of semiconductors and insulators", "design": {"substrate": "GeSb4Te7", "film": "SrMg2As2", "fit": 1}, "method": "Our DFT code. r²SCAN+rVV10 with PAW at 480 eV and a dipole correction, on two stoichiometric slabs that meet at one interface, in vacuum. A metal's slab is about 12 Å thick, and another's about 18 to 22 Å, or less in the densest crystals. The learned potential PET-MAD, with D3, thins the strained film, relaxes each slab's far face, and searches the placings of a few stored endings. It moves a magnetic metal, and some other magnets, only as a whole, and those thin as a usual metal does. For up to three pairs of endings, DFT then relaxes up to 6 Å on each side of the interface, with the rest of the film rigid, and the same atoms of each slab alone. The values are those of the pair with the highest work of separation less the cost of its two cuts, which is the potential's less what the bare slabs gain in DFT. Band edges are the unstrained bulk crystals' in HSE06, plus spin–orbit shifts from r²SCAN in VASP where an element is as heavy as Cu (in a magnet, only with Se, Br, Te or I). They are lined up by the atoms' potentials in each slab's middle, and followed to the interface along any field there. Where a metal's carriers enter r²SCAN's own bands, they are read just behind the relaxed atoms. The crystals were relaxed once beforehand in VASP's r²SCAN+rVV10, and PET-MAD ranked their faces.", "check_against_measurements": {"summary": "The valence offsets were compared with published measurements on 103 pairs, whatever face was measured, and the conduction offsets on 40, many of them derived from measured gaps. They were 0.91 and 0.93 eV off (root mean square). Half of the valence offsets were within 0.38 eV, but 19 missed by over 1 eV, and the worst by 3.9 eV. Sorted afterwards, those with a face that is said to be made neutral by a partly filled plane, or with a warning of a field, did no better than predicting no change, and those with a gap of over 6 eV were about 1.2 eV off. The work and the dipole are unchecked. About a fifth of the library was added after this comparison: most of its magnets, ordered alloys and semimetals, every crystal of over 24 atoms, and those with Pr, Nd or a noble gas.", "properties": {"valence offset": {"bar": "missed, with a mean error in a change of 0.92 eV, against a bar of 0.35 and 1.76 for predicting no change", "least_change_taken_as_resolved": "0.95 eV"}, "conduction offset": {"bar": "missed, with a mean error in a change of 0.70 eV, against a bar of 0.35 and 1.42 for predicting no change", "least_change_taken_as_resolved": "0.95 eV"}}}, "no_result": "The band edges of bulk GeSb₄Te₇ couldn't be calculated, so no DFT was run on the interface. The electrons did not reach self-consistency.", "run_times": ["structure search with the learned potential PET-MAD and D3 (27 atoms): 147 s on 16 vCPUs (AMD EPYC).", "r²SCAN+rVV10 potentials and edges of a bulk crystal in our DFT code, 2 runs (5 to 12 atoms): 5 to 17 s each on 16 vCPUs (AMD EPYC).", "HSE06 band edges of a bulk crystal in our DFT code, 2 runs (5 to 12 atoms): 12 to 36 s each on 16 vCPUs (AMD EPYC)."]}